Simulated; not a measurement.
{"material": "amorphous Sb₁₈As₉S₇₃", "family": "chalcogenide glasses", "design": {"Ge": 0, "As": 9, "Sb": 18, "Si": 0, "Ga": 0, "chalcogens": {"S": 100}}, "nominal_atomic_percent": {"Sb": 18, "As": 9, "S": 73.0}, "method": "One small cell of this glass. Two learned potentials were used, both NEPs fitted to r²SCAN-D3. The second is the first, fitted further with 1,739 structures of Sb with S, Se or Te. The second quenched this cell from the melt, at the density of its own larger glasses. The first's quench, which is also among the runs, only gave the glass's own record its density. r²SCAN-D3 in the DFT code relaxed the atoms without spin, with the volume held, and HSE06 was run on the result. A gap lies between a cell's highest filled and lowest empty levels at Γ. The gap without tail states leaves about four orbitals per hundred atoms out of each band. The formation energy is from the elements' crystals, with no correction. The quench is many orders of magnitude faster than any real melt's, and the glass has no hydrogen or pores, so a deposited film may be denser or lighter. This composition may crystallise or unmix when it is really melted. The potentials' structures are approximate, which can leave the gaps a little too narrow, and the second's haven't been compared with measurements. No glass with Sb and without Ge was compared with measurements.", "check_against_measurements": "None of these values has been checked against measurements.", "atoms_in_the_cell": {"As": 8, "S": 59, "Sb": 14}, "shows_crystalline_order": false, "formation_energy_ev_per_atom": -0.069, "r2scan_gap_ev": null, "r2scan_gap_without_tail_states_ev": 1.971, "hse06_gap_ev": null, "hse06_gap_without_tail_states_ev": 2.573, "relaxation": {"converged": true, "largest_force_left_ev_per_angstrom": 0.032}, "structure_from_the_learned_potential": {"cubic_cell_side_angstrom": 13.013, "positions_angstrom": {"As": [[12.128, 8.162, 9.404], [1.392, 6.217, 7.642], [7.932, 5.365, 3.115], [10.945, 10.671, 12.531], [3.105, 10.346, 10.423], [9.689, 0.201, 10.203], [9.169, 6.858, 6.705], [6.531, 12.591, 8.58]], "S": [[1.449, 2.588, 10.515], [0.336, 4.384, 6.674], [11.578, 4.02, 12.018], [7.693, 7.721, 5.132], [9.488, 8.944, 12.979], [0.648, 10.923, 4.322], [4.071, 7.439, 8.801], [3.814, 12.363, 12.576], [2.608, 8.847, 8.666], [9.294, 2.196, 9.206], [6.049, 4.14, 3.544], [4.259, 6.5, 5.654], [10.663, 9.805, 8.883], [10.772, 3.446, 2.383], [5.179, 7.646, 7.078], [4.67, 2.839, 12.535], [6.992, 11.407, 2.489], [11.357, 6.539, 4.21], [6.046, 10.506, 9.288], [12.583, 7.525, 7.268], [6.412, 0.629, 10.534], [12.459, 0.628, 2.745], [3.77, 11.601, 6.709], [4.351, 9.043, 11.799], [2.141, 6.72, 0.007], [2.091, 12.549, 0.63], [9.73, 0.95, 12.355], [6.976, 6.217, 1.136], [7.942, 5.211, 7.732], [1.074, 5.817, 9.856], [4.509, 3.366, 9.083], [11.919, 0.111, 9.939], [10.091, 7.494, 2.899], [10.758, 1.501, 3.334], [8.918, 3.794, 1.657], [7.043, 5.084, 10.942], [4.59, 0.82, 3.129], [7.478, 0.772, 5.281], [3.302, 3.151, 5.111], [1.464, 3.354, 1.08], [12.163, 10.089, 5.359], [9.051, 8.82, 4.063], [5.252, 10.891, 5.517], [4.535, 8.081, 2.497], [9.497, 12.224, 0.428], [8.218, 8.798, 11.386], [10.616, 6.558, 9.835], [6.441, 8.102, 1.69], [1.706, 5.935, 3.309], [0.592, 0.925, 5.78], [7.225, 6.286, 9.34], [0.987, 1.497, 3.841], [4.491, 0.254, 7.67], [12.155, 10.39, 1.366], [1.023, 10.146, 11.273], [8.436, 2.536, 5.713], [10.138, 12.521, 6.883], [10.145, 5.31, 5.32], [1.945, 9.582, 3.654]], "Sb": [[3.632, 5.84, 1.808], [5.332, 4.235, 5.942], [0.361, 5.527, 1.277], [1.984, 2.584, 7.084], [10.485, 1.907, 7.038], [1.511, 10.065, 0.717], [11.998, 4.468, 9.638], [12.159, 11.502, 7.876], [3.937, 1.344, 10.737], [7.003, 0.842, 2.787], [4.534, 4.776, 11.039], [0.098, 2.105, 12.453], [6.411, 10.481, 11.771], [4.596, 11.39, 3.105]]}}, "structure_relaxed_by_dft": {"cubic_cell_side_angstrom": 13.013, "positions_angstrom": {"As": [[12.295, 7.985, 9.267], [1.234, 5.84, 7.257], [7.612, 5.128, 2.975], [10.899, 10.58, 12.322], [3.338, 10.292, 10.247], [9.801, 0.197, 9.957], [9.373, 6.871, 6.82], [6.591, 12.798, 8.903]], "S": [[1.784, 2.04, 10.715], [12.987, 4.028, 6.546], [11.858, 4.052, 12.063], [7.991, 7.97, 5.25], [9.526, 8.882, 12.996], [0.834, 9.621, 4.165], [4.25, 7.299, 8.771], [3.953, 12.747, 12.632], [2.637, 8.52, 8.928], [9.186, 2.129, 8.988], [5.656, 4.01, 3.31], [4.661, 6.604, 5.522], [10.725, 9.605, 8.755], [10.481, 3.353, 2.495], [5.354, 7.72, 7.086], [4.973, 3.243, 12.911], [6.16, 11.375, 2.707], [11.467, 6.309, 4.268], [6.329, 10.599, 9.37], [12.64, 7.462, 7.076], [6.506, 0.714, 10.935], [12.185, 0.538, 2.774], [3.679, 11.722, 7.328], [4.387, 9.072, 11.842], [1.604, 6.998, 12.734], [2.206, 12.722, 0.646], [9.988, 0.891, 12.144], [6.982, 6.352, 1.098], [7.897, 5.306, 7.552], [1.163, 5.462, 9.491], [4.708, 3.515, 9.403], [12.013, 0.195, 9.444], [10.311, 7.413, 2.98], [10.485, 1.459, 3.467], [8.718, 3.67, 1.533], [7.801, 5.028, 10.863], [4.174, 1.127, 3.246], [6.977, 0.889, 5.506], [2.944, 3.686, 5.176], [1.507, 3.533, 1.224], [12.122, 10.331, 4.718], [9.485, 8.884, 4.191], [4.907, 11.29, 5.747], [4.46, 8.281, 2.412], [9.381, 12.152, 0.03], [8.238, 8.725, 11.408], [10.674, 6.478, 9.822], [6.457, 8.211, 1.748], [1.703, 6.391, 3.077], [1.002, 0.54, 5.557], [7.341, 6.284, 9.298], [0.809, 1.398, 3.658], [4.412, 0.425, 8.168], [12.23, 10.376, 1.119], [1.148, 10.492, 10.988], [8.344, 2.439, 5.539], [9.96, 12.244, 6.656], [10.136, 5.228, 5.416], [2.125, 9.266, 5.547]], "Sb": [[3.401, 6.312, 1.359], [5.259, 4.169, 5.794], [0.163, 5.632, 1.226], [1.846, 2.45, 6.947], [10.365, 1.654, 6.832], [1.541, 10.15, 0.326], [11.957, 4.366, 9.632], [12.059, 11.394, 7.685], [4.197, 1.782, 11.157], [6.577, 0.816, 3.032], [5.328, 5.035, 11.219], [0.303, 2.071, 12.668], [6.494, 10.461, 11.847], [3.873, 11.737, 3.478]]}}, "notes_on_the_results": {"why_null": "Values of r2scan_gap_ev and hse06_gap_ev that aren't known to be sound are left out."}, "run_times": ["the first learned potential's quench at 0.5 K/ps in LAMMPS, 4 melts to a run, 4 runs (400 atoms): 5,301 to 6,428 s each on 4 vCPUs (AMD EPYC).", "the second learned potential's quench at 0.5 K/ps in LAMMPS, 16 melts to a run: 8,603 s on 16 vCPUs (AMD EPYC).", "the second learned potential's quench of small cells in LAMMPS, 6 cells to a run: 139 s on 8 vCPUs (AMD EPYC).", "r²SCAN-D3 relaxation of the atoms in the DFT code, 6 cells to a run: 548 s on 16 vCPUs (Intel Xeon).", "HSE06 single point, 6 cells to a run: 237 s on 16 vCPUs (Intel Xeon).", "r²SCAN-D3 single point, 6 cells to a run: 95 s on 16 vCPUs (AMD EPYC)."]}